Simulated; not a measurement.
{"series": "Pairs of Si on a site of Ga with a defect on a site of Ga in zinc-blende GaAs, at the charge 0", "what_changes": "the partner", "about": "These values are gathered from the members' own records, and the series may have further members that aren't given here. A pair of members is compared in the methods that have both. The methods disagree on it if two put it in opposite orders, each by more than any stated margin, and it's otherwise too close to tell if one is within that margin. Signs are counted likewise. A percentage is null where the mean size is within the margin. Agreement between methods doesn't show that they're right.", "quantities": [{"quantity": "the relaxation volume, in Å³", "methods_and_checks": ["Plane-wave PAW DFT, from supercells' stresses, with each method on its own lattice. Against measurements, and as a share of their mean size, HSE06 missed the volumes of 12 dopants in Si, Ge, GaAs and diamond by 20% on average, the pressure shifts of 16 levels in Si, Ge, GaAs and InP by 19%, and the traceless dipoles of 6 defects in Si and diamond by 26%, with every clear sign right. Most of those levels' shifts are largely the band's own. No other host was checked, and so no oxide or nitride."], "members": [{"member": "Be on a site of Ga", "HSE06": -16.9, "DD-r²SCAN": -15.4, "r²SCAN": -15.6}, {"member": "Cu on a site of Ga", "HSE06": -8.6, "DD-r²SCAN": -8.4, "r²SCAN": -8.7}, {"member": "Mg on a site of Ga", "HSE06": 3.2, "DD-r²SCAN": 3.8, "r²SCAN": 3.9}, {"member": "Zn on a site of Ga", "HSE06": -4.3, "DD-r²SCAN": -4.1, "r²SCAN": -4.3}, {"member": "a vacancy of Ga", "HSE06": -16.1, "DD-r²SCAN": -15.4, "r²SCAN": -17.0}], "agreement": {"margin": 0.7, "all methods": {"on_each_member's_sign": {"agree": 5, "disagree": 0}, "on_each_pair's_order": {"agree": 9, "disagree": 1}}, "DD-r²SCAN against HSE06": {"on_each_member's_sign": {"agree": 5, "disagree": 0}, "on_each_pair's_order": {"agree": 9, "disagree": 0, "too_close_to_tell": 1}, "mean_difference": 0.64, "mean_absolute_difference_as_percent_of_the_mean_size": 6.5, "mean_absolute_difference_in_changes_between_members_as_percent_of_their_mean_size": 6.0}, "r²SCAN against HSE06": {"on_each_member's_sign": {"agree": 5, "disagree": 0}, "on_each_pair's_order": {"agree": 9, "disagree": 1}, "mean_difference": 0.2, "mean_absolute_difference_as_percent_of_the_mean_size": 6.1, "mean_absolute_difference_in_changes_between_members_as_percent_of_their_mean_size": 10.0}}}]}